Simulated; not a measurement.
{"property": "local vibrational modes of a defect", "host": "monoclinic ZrO₂", "formula": "ZrO2", "defect": "Mg on a site of Zr paired with Si on a site of Zr", "symbol": "Mg_Zr–Si_Zr", "charge": "-2", "space_group_of_the_host": "P2_1/c", "series": ["Local modes of Si on a site of Zr paired with another defect, in monoclinic ZrO₂", "Local modes of Mg_Zr–Si_Zr in monoclinic ZrO₂, by charge", "Local modes of Mg_Zr–Si_Zr(-2) across hosts"], "method": "Every value is calculated by DFT, and not measured, in the plane-wave PAW program VASP 6.6.1, and is in the meta-GGA r²SCAN unless it's under another method's name. The cell has 72 sites, on the lattice of r²SCAN in our DFT code, with one mean-value k-point, a cutoff of 500 eV and the PAW files Mg, O_GW_new, Si and Zr_sv_GW. Its charge has a uniform background, and its forces no correction for that. Each run began with a rough one in PBEsol, from neutral atoms, whose mismatch in charge can set off a BRMIX warning there. The form and spin that it starts from were the lowest at this charge in HSE06, in a search of many sites, shapes and spins in our DFT code, on an earlier build, in which this charge is stable for some Fermi levels. That leaves out states whose carrier spreads into the host's bands. Such a search misses a lower form in about 4% of cases. r²SCAN relaxed that start, and moved the light atom (Si#1) by ±0.02 Å along three axes. The other force constants began as the perfect supercell's in r²SCAN, with guessed springs for new bonds. Those that a local mode needs were then calculated, by further moves along it, until at least 95% of it lay along calculated moves. That analysis is by our own code. To compare methods, the screened hybrid HSE06 and the GGAs PBEsol and RPBE were each set to relax the defect in that cell, and to move it there along the highest of those modes, up to three (only the highest of a degenerate set), allowing for a small change in their shape. All keep that one lattice. Each method's own would change its values. There is no dispersion term, spin–orbit coupling, temperature or zero-point expansion of the lattice.", "lab_check": "For modes of heavier atoms, r²SCAN passed a check against 45 measured lines in semiconductors, with none in an oxide. It found no mode for one. Its harmonic values of the rest were 2.0% off on average and 9% at worst, and its changes between defects in one host were 8% off, with the right sign in 269 of the 270 that were over 3%. HSE06 was about 2% off, and PBEsol and RPBE 3 to 4% too low. Over both H and heavier atoms, 45 isotope shifts were 4.6% off. Most of the measured lines were read in abstracts, reviews and tables, and no mode in a gap of the host's bands was among them.", "known_error": "In 95 defects in oxides, nitrides and other crystals with wide gaps, a cell of about twice this size changed local modes by 0.5% on average and 2.6% at most, but for one that relaxed otherwise. A 2×2×2 k-mesh changed those of about 120 defects by 0.2% on average and 3% at most. Harder PAW files at 950 eV changed 115 defects' modes by 0.5% on average and 7% at most. Moving every atom changed three defects' by at most 0.2%. A mode near a band's edge can count as local in one cell and not in another, and one can be missed if it's weakly localised, above all in a gap, or if it lies mostly on a displaced neighbour. Under 1,000 cm⁻¹ HSE06's values, which come from its forces, are now and then rough. ", "definitions": "A local mode here lies outside the perfect crystal's phonon bands (over 1% above their top, or in a gap and 2.5% clear of them), and has at least 30% of its kinetic energy on the light atoms and their neighbours. The defect's other atoms may have modes of their own, which are given apart, and only where they were calculated and lie over 2% above the bands. The point group is that of the atoms within about 3 Å of the defect, to 0.05 Å. Modes that it makes degenerate are given as one, at their mean, since the cell's shape and its k-points can split them, and can lower the point group too. Wavenumbers are harmonic unless they're called anharmonic, and are for each element's commonest isotope. Whether a mode shows in infrared absorption or Raman scattering isn't calculated. A light atom's force constants and own wavenumbers are with every other atom held, along its three principal axes, and aren't lines of a spectrum. Its quartiles are those of the wavenumbers among which its kinetic energy along that axis is shared once all atoms move. Inside the host's bands these are rough, since they rest mostly on the perfect crystal's force constants, and are no sharp lines. A small v is a vacancy.", "notes": ["In the search r²SCAN preferred a somewhat different structure, so in r²SCAN this one may be metastable."], "structure_in_r²SCAN": {"shape": "One Mg lies on a 7-fold site of Zr, with 7 O at 2.02 to 2.43 Å and 1 Si at 2.88 Å. One Si lies 0.81 Å from a 7-fold site of Zr, with 4 O at 1.64 to 1.72 Å and 1 Mg at 2.88 Å. Those two atoms are 2.88 Å apart.", "point_group": "C1", "atoms_Å": {"Si#1": "0.000 0.000 0.000", "O#2": "0.488 0.440 1.498", "O#3": "0.876 -1.369 -0.199", "O#4": "0.592 1.068 -1.103", "O#5": "-1.618 0.499 0.309", "Mg#6": "2.016 -0.821 1.880"}, "largest_force_left_eV/Å": 0.006}, "electrons_in_r²SCAN": {"net_spin_μB": 0, "least_gap_within_one_spin_at_the_k_point_eV": 4.34, "energies_of_other_net_spins_above_it_unrelaxed_eV": {"2 μB": 4.37}}, "top_of_the_host's_phonon_bands_in_r²SCAN": "806 cm⁻¹, from the force constants of a perfect cell of 144 sites. Those lack the long-range field of the longest longitudinal optical waves, which may lie higher, or in a gap. Without that field a gap among the optical bands can also close, and a mode in it then isn't listed.", "local_modes": [{"r²SCAN_wavenumber_cm⁻¹": 915, "degeneracy": 1, "lies": "14% above the host's phonon bands", "shares_of_its_kinetic_energy": {"O#2": 0.47, "Si#1": 0.36, "O#4": 0.12}, "moves_for_a_longest_of_1": {"Si#1": "-0.03 0.04 -0.66", "O#2": "0.36 0.25 0.90", "O#3": "0.04 -0.07 -0.01", "O#4": "-0.15 -0.31 0.36", "O#5": "-0.12 0.03 0.03"}, "changes_of_bonds_with_those_moves": {"Si#1–O#2": 1.6, "Si#1–O#4": -0.96, "Si#1–O#5": 0.2, "Si#1–Mg#6": 0.47}, "isotopes_in_r²SCAN": [{"change": "³⁰Si in place of ²⁸Si at Si#1", "wavenumber_cm⁻¹": 905, "shift_cm⁻¹": -10.6}, {"change": "¹⁸O in place of ¹⁶O at O#2", "wavenumber_cm⁻¹": 897, "shift_cm⁻¹": -17.9}], "by_method_cm⁻¹": {"r²SCAN": 915, "HSE06": 929, "PBEsol": 888, "RPBE": 885}, "methods'_range_as_%_of_their_mean": 4.8}, {"r²SCAN_wavenumber_cm⁻¹": 903, "degeneracy": 1, "lies": "12% above the host's phonon bands", "motion": "It mainly stretches O#3–Si#1.", "shares_of_its_kinetic_energy": {"O#3": 0.62, "Si#1": 0.27, "O#4": 0.02}, "moves_for_a_longest_of_1": {"Si#1": "-0.30 0.38 0.11", "O#2": "-0.03 0.09 0.12", "O#3": "0.50 -0.85 -0.19", "O#4": "0.06 0.13 -0.13", "O#5": "0.08 -0.03 0.01"}, "changes_of_bonds_with_those_moves": {"Si#1–O#3": 1.49, "Si#1–O#4": 0.13, "Si#1–O#5": -0.49, "Si#1–Mg#6": 0.24}, "isotopes_in_r²SCAN": [{"change": "³⁰Si in place of ²⁸Si at Si#1", "wavenumber_cm⁻¹": 895, "shift_cm⁻¹": -7.6}, {"change": "¹⁸O in place of ¹⁶O at O#3", "wavenumber_cm⁻¹": 872, "shift_cm⁻¹": -31.1}], "by_method_cm⁻¹": {"r²SCAN": 903, "HSE06": 910, "PBEsol": 870, "RPBE": 878}, "methods'_range_as_%_of_their_mean": 4.5}, {"r²SCAN_wavenumber_cm⁻¹": 874, "degeneracy": 1, "lies": "8% above the host's phonon bands", "motion": "It mainly stretches O#4–Si#1.", "shares_of_its_kinetic_energy": {"O#4": 0.52, "O#2": 0.2, "Si#1": 0.19, "O#5": 0.02}, "moves_for_a_longest_of_1": {"Si#1": "-0.13 -0.44 0.05", "O#2": "0.19 0.19 0.55", "O#4": "0.33 0.65 -0.68", "O#5": "-0.18 0.09 -0.01"}, "changes_of_bonds_with_those_moves": {"Si#1–O#2": 0.72, "Si#1–O#3": -0.3, "Si#1–O#4": 1.36, "Si#1–O#5": 0.19, "Si#1–Mg#6": -0.11}, "isotopes_in_r²SCAN": [{"change": "³⁰Si in place of ²⁸Si at Si#1", "wavenumber_cm⁻¹": 868, "shift_cm⁻¹": -6.0}, {"change": "¹⁸O in place of ¹⁶O at O#4", "wavenumber_cm⁻¹": 846, "shift_cm⁻¹": -28.1}], "by_method_cm⁻¹": {"r²SCAN": 874, "HSE06": 887, "PBEsol": 844, "RPBE": 842}, "methods'_range_as_%_of_their_mean": 5.2}], "light_atoms_in_r²SCAN": [{"atom": "Si#1", "neighbours_Å": {"O#2": 1.636, "O#3": 1.637, "O#4": 1.645, "O#5": 1.721, "Mg#6": 2.876}, "principal_axes": [{"axis": "-0.46 0.60 0.66", "force_constant_eV/Å²": 43.8, "own_wavenumber_cm⁻¹": 652, "quartiles_cm⁻¹": [420, 540, 900]}, {"axis": "-0.27 0.61 -0.74", "force_constant_eV/Å²": 41.9, "own_wavenumber_cm⁻¹": 638, "quartiles_cm⁻¹": [320, 530, 900]}, {"axis": "0.85 0.52 0.12", "force_constant_eV/Å²": 28.2, "own_wavenumber_cm⁻¹": 523, "quartiles_cm⁻¹": [220, 420, 690]}]}], "bonds_by_method_Å": {"mean from Si#1 to O#2, O#3 and O#4": {"r²SCAN": 1.639, "HSE06": 1.637, "PBEsol": 1.652, "RPBE": 1.654}}, "host_crystal": {"primitive_cell_Å": ["5.1534 0.0000 -0.0098", "0.0000 5.2249 0.0000", "-0.8617 0.0000 5.2606"], "supercell_matrices": {"72 sites": [[-1, 1, 1], [-1, -1, 1], [1, 0, 2]]}}, "run_times": ["r²SCAN relaxation, force constants and local modes, in VASP, in the small cell (72 atoms): 2,932 s on 16 vCPUs (AMD EPYC).", "HSE06 relaxation and displacements, in VASP, in the small cell (72 atoms): 5,476 s on 32 vCPUs (AMD EPYC).", "PBEsol relaxation and displacements, in VASP, in the small cell (72 atoms): 681 s on 16 vCPUs (AMD EPYC).", "RPBE relaxation and displacements, in VASP, in the small cell (72 atoms): 753 s on 16 vCPUs (AMD EPYC).", "r²SCAN single point at another spin, in VASP, in the small cell (72 atoms): 258 s on 16 vCPUs (AMD EPYC)."]}